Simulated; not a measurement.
{"formula": "Ba2Pd4Al3", "space_group": "Cmce", "property": "orbital make-up of the electronic states", "method": {"name": "r²SCAN, with Löwdin's projections of the states", "program": "our DFT code", "known_error": "In our tests on 61 crystals, our DFT code and VASP agreed within 0.05 eV on a centre and 1 point on a share nine times in ten, but another choice of orbitals often changes a share by 10 to 60% of itself, and typically moves a centre by 0.1 eV, or by 0.3 for an early metal's d and 0.7 for a metal's p."}, "notes": ["Our DFT code projects the states on free atoms' orbitals, made orthogonal by Löwdin's method, and our own script averages over energy, so counts and shares are approximate.", "A shell's centre is the mean energy of the middle 80% of its filled states, over all its element's atoms, and its marks are the means around their 10% and 90% points. Its count includes its share of the bonds, so a formally empty shell has one too.", "Energies are from the Fermi level, and states are counted down to −12 eV, or −17 for Ba 5p and Al 3p. A shell may have gaps between its marks, so its centre is a mean and needn't be a level. Weight in a distant band can pull a mark far out, and the centre too.", "Densities of states are of both spins, and are converged to about 5%, except beside narrow peaks and in dips. Those at the Fermi level are averaged over about 0.1 eV, so beside a steep edge they take in its tail.", "The rest of the states lies in shells that aren't named, such as most elements' outer s, or in no orbital, as between the atoms. Most metals' empty p shells aren't projected on, so their neighbours' counts and shares take in part of that weight.", "The empty d shell of Ba is projected on for the shares, and not for the counts.", "The d shell of Ba is wide enough to take in part of the neighbours' states, so its weight at the Fermi level can be too high.", "These states are calculated without spin–orbit coupling, which would split Ba 5p."], "values": {"filled_shells": {"Ba 5p": {"electrons_per_atom": 5.9, "centre_eV": -13.53, "lower_mark_eV": -13.9, "upper_mark_eV": -11.9}, "Pd 4d": {"electrons_per_atom": 9.4, "centre_eV": -3.33, "lower_mark_eV": -4.5, "upper_mark_eV": -2.3}, "Al 3p": {"electrons_per_atom": 2.3, "centre_eV": -2.76, "lower_mark_eV": -6.6, "upper_mark_eV": -0.4}}, "states_at_the_fermi_level_per_eV_per_atom": 0.45, "mean_states_per_eV_per_atom_in_ranges_from_the_fermi_level": {"−1.5 to 0 eV": 0.38, "−0.3 to 0 eV": 0.45, "0 to 0.3 eV": 0.51, "0 to 1.5 eV": 0.45}, "shares_at_the_fermi_level_percent": {"Al 3p": 40, "Ba 5d": 24, "Pd 4d": 17, "the rest": 18}, "states_at_the_fermi_level_per_eV_per_atom_of_its_element": {"Ba 5d": 0.5, "Pd 4d": 0.18, "Al 3p": 0.54}}, "structure": {"cell": {"a": 5.814, "b": 17.03, "c": 7.595}, "sites": [["Ba", "8f", 0, 0.1065, 0.4102], ["Pd", "8e", 0.25, 0.4304, 0.25], ["Pd", "8f", 0, 0.194, 0.0161], ["Al", "4a", 0, 0, 0], ["Al", "8e", 0.25, 0.2756, 0.25]], "relaxed_in": "r²SCAN", "starting_structure": "a guess, made by putting other elements into a known structure and scaling its cell"}, "ground_state": {"method": "r²SCAN", "program": "our DFT code", "energy_above_hull_meV_per_atom": 142, "magnetic_order": "none"}, "notes_on_the_results": {"notes": ["Within 1.5 eV of the Fermi level the density of states, per eV and atom and averaged over about 0.1 eV, is highest (0.61) at +0.30 eV. Within 1.5 eV of the Fermi level it is lowest (0.30) at the lower end of that range."]}, "run_times": {"this_property": ["Our DFT code, r²SCAN single point with density of states, 2 runs (18 atoms, 245 k-points, 1,296-point k-mesh for the density of states): 1.7 to 1.9 min each on 16 vCPUs (Intel Xeon).", "Of these, the runs added for the analysis of the shells (methods run: r²SCAN) used 27 vCPU-minutes.", "Of these, the runs added for the analysis of the Fermi level (methods run: r²SCAN) used 30 vCPU-minutes.", "A calculation may also rest on runs that weren't added for it."]}}